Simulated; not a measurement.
{"series": "Local modes of an interstitial H paired with another defect, in tetragonal SrTiO₃", "what_changes": "the partner, with the pair's charge", "about": "These values are gathered from the members' own records, and the series may have further members that aren't given here. A pair of members is compared in the methods that have both. The methods disagree on it if two put it in opposite orders, each by more than any stated margin, and it's otherwise too close to tell if one is within that margin. Signs are counted likewise. A percentage is null where the mean size is within the margin. Agreement between methods doesn't show that they're right.", "quantities": [{"quantity": "the harmonic wavenumber of the highest local vibrational mode of the defect's light atoms and their neighbours, in cm⁻¹", "methods_and_checks": ["Plane-wave PAW DFT in VASP, by finite displacements, in cells of 64 to 224 sites. Each method relaxes the defect itself, on one fixed lattice. A mode counts as local only outside the host's phonon bands, so a defect with none may still vibrate faster than one whose mode lies in a gap between them. Another method's value is for the mode that is highest in r²SCAN, though it may not be that method's own highest. It's r²SCAN's value times their ratio, which may be from a smaller cell or fewer k-points. A small v is a vacancy. For modes of H, r²SCAN passed a check against 43 measured lines, mostly stretches, in Si, Ge, III–V and II–VI compounds and oxides. Taking the anharmonic fundamental where one is given, it was 3.3% off on average and 12% at worst, and its changes between defects in one host were 15% off, with the right sign in all 61 that were over 3%. Ten of those stretches have only a harmonic value, which was 5% too high on average. With the same anharmonic shifts, HSE06 was about 4% off (mostly too high), PBEsol 6% (mostly too low) and RPBE 3%."], "members": [{"member": "v_O–H_i(+1)", "note": "In r²SCAN it lies 52% above the host's phonon bands. The light atom with the largest share is H (94%), which is nearest to Ti at 2.05 Å and Ti at 2.06 Å. The H is substitutional.", "r²SCAN": 1269.0, "HSE06": 1255.0, "PBEsol": 1231.0, "RPBE": 1291.0}, {"member": "v_Sr–H_i(-1)", "note": "In r²SCAN it lies 344% above the host's phonon bands. The light atom with the largest share is H (94%), which is nearest to O at 0.97 Å.", "r²SCAN": 3717.0, "HSE06": 3791.0, "PBEsol": 3611.0, "RPBE": 3675.0}, {"member": "v_Ti–H_i(-3)", "note": "In r²SCAN it lies 332% above the host's phonon bands. The light atom with the largest share is H (94%), which is nearest to O at 0.97 Å.", "r²SCAN": 3612.0, "HSE06": 3686.0, "PBEsol": 3441.0, "RPBE": 3537.0}, {"member": "Na_Sr–H_i(0)", "note": "In r²SCAN it lies 348% above the host's phonon bands. The light atom with the largest share is H (94%), which is nearest to O at 0.96 Å and Na at 2.24 Å.", "r²SCAN": 3744.0, "HSE06": 3820.0, "PBEsol": 3584.0, "RPBE": 3677.0}, {"member": "Mg_Ti–H_i(-1)", "note": "In r²SCAN it lies 317% above the host's phonon bands. The light atom with the largest share is H (94%), which is nearest to O at 0.97 Å and Mg at 2.00 Å.", "r²SCAN": 3485.0, "HSE06": 3580.0, "PBEsol": 3249.0, "RPBE": 3404.0}, {"member": "Al_Ti–H_i(0)", "note": "In r²SCAN it lies 329% above the host's phonon bands. The light atom with the largest share is H (94%), which is nearest to O at 0.97 Å and Ti at 2.22 Å.", "r²SCAN": 3593.0, "HSE06": 3679.0, "PBEsol": 3304.0, "RPBE": 3459.0}], "agreement": {"margin": 10.0, "all methods": {"on_each_member's_sign": {"agree": 6, "disagree": 0}, "on_each_pair's_order": {"agree": 13, "disagree": 1, "too_close_to_tell": 1}}, "HSE06 against r²SCAN": {"on_each_member's_sign": {"agree": 6, "disagree": 0}, "on_each_pair's_order": {"agree": 14, "disagree": 0, "too_close_to_tell": 1}, "mean_difference": 65.2, "mean_absolute_difference_as_percent_of_the_mean_size": 2.2, "mean_absolute_difference_in_changes_between_members_as_percent_of_their_mean_size": 4.5}, "PBEsol against r²SCAN": {"on_each_member's_sign": {"agree": 6, "disagree": 0}, "on_each_pair's_order": {"agree": 14, "disagree": 1}, "mean_difference": -167.0, "mean_absolute_difference_as_percent_of_the_mean_size": 5.1, "mean_absolute_difference_in_changes_between_members_as_percent_of_their_mean_size": 12.7}, "RPBE against r²SCAN": {"on_each_member's_sign": {"agree": 6, "disagree": 0}, "on_each_pair's_order": {"agree": 14, "disagree": 0, "too_close_to_tell": 1}, "mean_difference": -62.8, "mean_absolute_difference_as_percent_of_the_mean_size": 2.2, "mean_absolute_difference_in_changes_between_members_as_percent_of_their_mean_size": 6.9}}}]}